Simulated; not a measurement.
{"reaction": "ZrF4 + AlH3 → ZrHF3 + AlH2F", "what": "Exchange of ligands in the gas: F on Zr changes places with H on the Al of AlH3.", "about": "One reaction of two uncharged molecules in the gas. The first is a precursor for atomic layer or chemical vapour deposition, a fragment of one or the product of its earlier exchanges, and the other a co-reactant, etchant, by-product or radical that it may meet. Such reactions run where doses overlap, and are only analogues of those on a surface. The reaction was listed by rule, so the same pair may react faster in another way, and its molecules may never have been made. Each is taken as a monomer, though some, such as BH3 and many of Al's, dimerise. Formulas show which atoms are joined, and no multiple bonds.", "method": {"program": "PySCF 2.15.1, in Gaussian basis sets with density fitting. Elements beyond Kr have scalar-relativistic core potentials, and lighter ones no relativity.", "search": "The learned potential OrbMol-v2 searched each molecule's shapes, conformers and spins. It sought the path from random guesses with the bonds half made, and by drawing the free molecules together, and followed each saddle down on both sides. Isomers of one complex are taken to interconvert freely.", "structures": "The lowest few forms of each molecule and the lowest path's saddles were relaxed in ωB97X-D3(BJ), in def2-TZVP with def2-SVP on C and H. So were that path's intermediates, and the reactants' complex and the deepest one where the potential binds them by over 34 kJ/mol, in one whole spin. That functional also gave the harmonic vibrations (by finite differences), the dipoles, the Mayer bond orders and the Hirshfeld charges, whose free atoms are spherical, spin-restricted Hartree–Fock ones.", "energies": "Single points on those structures in def2-TZVPD, with no counterpoise correction. ωB97M-V is the main method, and each molecule has the spin that is lowest in it. Open shells are unrestricted, and so is a singlet saddle, pair's complex or molecule with a partly filled d shell, where ωB97X-D3(BJ) finds that lower. Those states were tested for stability only in that functional, from which the others start. The d⁰ molecules of Cr, Ru and Os were tested too, unless a doubt says otherwise, but are taken as open shells only where all four functionals prefer that by 8 kJ/mol or more, since exact exchange favours it. Other singlet molecules are restricted and untested. r²SCAN has no exact exchange, and usually puts barriers too low. Spin–orbit coupling is left out, but for the levels of free O, OH and halogen atoms, which are from separate first-order PBE0 runs in our DFT code.", "CCSD(T)": "On restricted Hartree–Fock orbitals with a frozen core, in def2-TZVPP, plus MP2's change on going to def2-QZVPP. It isn't extrapolated to a complete basis. Transition metals' outer s and p shells, and the d shells of Ga to Br and In to I, are correlated in these valence bases with no counterpoise correction, which overbinds their saddles and complexes (by up to 26 kJ/mol, or 39%, in a few tests in MP2).", "thermal_terms": "Ideal gases at 1 bar, of rigid rotors with unscaled harmonic vibrations, each in one conformer. The entropy of modes under about 100 cm⁻¹ is damped by Grimme's formula. All the methods share these terms.", "rates": "Transition-state theory from the free reactants over each saddle, with Eckart's tunnelling. That is in series with their meeting, as hard spheres 5 Å across, and with the products' parting, by detailed balance with such a meeting (or for a single product, with its falling apart at kT/h). They're forward rates, in the limit of high pressure, with any complex in a steady state. An error of 10 kJ/mol changes one eightfold at 300 °C. The shared entropies' error can be tenfold too, and isn't in the spread."}, "known_errors": ["Against measurements on small molecules, ωB97M-V missed three of our five marks. Its reaction enthalpies are off by 7 kJ/mol on average (8%) in 27 cases with no transition metal, which passed, and by 20 (24%) in 14 with one, which missed. Its 16 rates of abstraction are off threefold on average, which passed. Its 12 other rates are off twentyfold, and their changes between like cases by 106%, which missed. The worst are its only two of transition metals: Ti(NMe2)4 with NH3 is ten million times too slow, for no known reason, and Fe(CO)4 with H2, which changes spin, 20,000 times too fast. Its 20 activation energies are off by 7 kJ/mol (42%), which missed. In that order CCSD(T), which lacks that Ti case, is off by 6%, 16%, elevenfold, eightfold and 21%. Four more cases have no calculated rate. Nearly all the rates are of silanes and germanes, and none is of Mo, W, Ru, Rh or Ir, nor of an exchange between centres, a silylation, an addition to an oxo or a transfer of O.", "In 47 random cases with a rate, most of them small, a separate search from other random starts gave one over ten times higher in 1 (2%), by 300,000 times, and over ten times lower in 2.", "DFT refines only the potential's lowest saddle for a stage, unless that fails. "], "molecules": {"ZrF4": {"spin": "singlet", "reacting_bonds": ["Zr–F 1.90 Å, order 0.92"], "charges_e": ["Zr +1.06"], "dipole_D": 0.01, "symmetry_number": 12}, "AlH3": {"spin": "singlet", "reacting_bonds": ["Al–H 1.59 Å, order 0.95"], "charges_e": ["Al +0.49"], "dipole_D": 0.0, "symmetry_number": 6}, "ZrHF3": {"spin": "singlet", "reacting_bonds": ["Zr–H 1.85 Å, order 0.97"], "charges_e": ["Zr +0.95"], "dipole_D": 0.03, "symmetry_number": 3}, "AlH2F": {"spin": "singlet", "reacting_bonds": ["Al–F 1.66 Å, order 1.08"], "charges_e": ["Al +0.61"], "dipole_D": 1.37, "symmetry_number": 2}}, "reaction_enthalpy_at_298_K_kJ_mol": {"ωB97M-V": 30.0, "PW6B95-D3(BJ)": 32.0, "PBE0-D3(BJ)": 34.9, "r²SCAN-D4": 36.7, "CCSD(T)": 30.2, "range": "6.7 kJ/mol, 20% of their mean size", "signs": "agree"}, "of_which_zero_point_kJ_mol": 2.2, "reaction_entropy_at_298_K_J_mol_K": 23.9, "ωB97M-V_reaction_free_energy_at_1_bar_kJ_mol": {"100 °C": 21.0, "200 °C": 18.6, "300 °C": 16.3, "400 °C": 13.9}, "paths": [{"whole_spin": "singlet", "tries": 64, "path": "The lowest found. A lower one may exist.", "stages": [{"no_barrier": "On the potential the free reactants can fall together into an intermediate with both the old and the new bonds with no barrier. ωB97X-D3(BJ) single points at 16 places on that approach, from +0 to -135 kJ/mol over those molecules in their lowest spins, show none over 4 kJ/mol, though one between two of them wouldn't show, and that functional and basis tend to bind more than ωB97M-V does."}, {"no_barrier": "On the potential the free products can fall together into an intermediate with both the old and the new bonds with no barrier. ωB97X-D3(BJ) single points at 20 places on that approach, from +0 to -171 kJ/mol over those molecules in their lowest spins, show none over 4 kJ/mol, though one between two of them wouldn't show, and that functional and basis tend to bind more than ωB97M-V does."}], "lowest_complexes_found": [{"what": "an intermediate with both the old and the new bonds", "enthalpy_over_the_free_reactants_at_298_K_kJ_mol": {"ωB97M-V": -108.3, "PW6B95-D3(BJ)": -111.6, "PBE0-D3(BJ)": -108.7, "r²SCAN-D4": -115.4, "range": "7.1 kJ/mol, 6% of their mean size", "signs": "agree"}, "entropy_at_298_K_J_mol_K": -130.8, "parting": ["Zr–F 2.14 Å, order 0.38", "Al–H 1.72 Å, order 0.49"], "forming": ["Zr–H 2.02 Å, order 0.46", "Al–F 1.81 Å, order 0.60"], "other_bonds_between_the_two": ["Zr–Al 3.02 Å, order 0.21"], "charge_on_the_first_reactants_atoms_e": -0.01}, {"what": "the products' complex", "enthalpy_over_the_free_reactants_at_298_K_kJ_mol": {"ωB97M-V": -111.2, "PW6B95-D3(BJ)": -107.4, "PBE0-D3(BJ)": -99.2, "r²SCAN-D4": -108.0, "range": "12.0 kJ/mol, 11% of their mean size", "signs": "agree"}, "entropy_at_298_K_J_mol_K": -130.6, "parting": ["Zr–F 2.16 Å, order 0.36", "Al–H 4.04 Å, order 0.00"], "forming": ["Zr–H 1.83 Å, order 0.98", "Al–F 1.81 Å, order 0.62"], "other_bonds_between_the_two": ["F–Al 1.83 Å, order 0.57"], "charge_on_the_first_reactants_atoms_e": -0.01}]}], "rates": {"no_saddle": "The methods enter only by the reaction's free energy, so their agreement says nothing of the rate's error.", "°C": [100, 200, 300, 400], "log10_rate_constant_cm3_per_molecule_and_s": {"ωB97M-V": [-12.4, -11.4, -10.8, -10.4], "PW6B95-D3(BJ)": [-12.7, -11.7, -11.0, -10.6], "PBE0-D3(BJ)": [-13.1, -12.0, -11.3, -10.8], "r²SCAN-D4": [-13.3, -12.2, -11.4, -10.9], "CCSD(T)": [-12.4, -11.5, -10.9, -10.4], "range": [0.9, 0.8, 0.6, 0.5]}, "ωB97M-V_log10_chance_per_collision": [-3.0, -2.1, -1.6, -1.2], "ωB97M-V_limited_at_300_°C_by": "the products' parting, so this is only a ceiling, and the need to line up can make the real rate far lower"}, "doubts": ["Some of these results are doubtful; see the notes after them."], "notes_on_the_results": {"doubts": ["At 100 °C and 1 bar a complex's free energy in ωB97M-V is 62 kJ/mol under both the free reactants' and the products'. So once collisions have cooled it the pair can be held there, and the products may come far more slowly than this rate, which counts only free reactants."]}, "run_times": ["search over shapes, conformers and spins, with the learned potential OrbMol-v2, 4 runs (4 to 5 atoms): 10 to 18 s each on 4 vCPUs (AMD EPYC, Intel Xeon).", "ωB97X-D3(BJ) relaxations and vibrations, and single points in four functionals, in PySCF (5 atoms): 78 s on 8 vCPUs (AMD EPYC).", "ωB97X-D3(BJ) relaxations and vibrations, and single points in four functionals, in PySCF, 3 runs (4 to 5 atoms): 15 to 95 s each on 4 vCPUs (AMD EPYC, Intel Xeon).", "search for a reaction's path, with the learned potential OrbMol-v2 (9 atoms): 126 s on 16 vCPUs (Intel Xeon).", "ωB97X-D3(BJ) single points along a path, in PySCF, 2 runs (9 atoms): 103 to 105 s each on 8 vCPUs (AMD EPYC).", "ωB97X-D3(BJ) relaxation of a complex, its vibrations, and single points in four functionals, in PySCF, 2 runs (9 atoms): 269 to 340 s each on 8 vCPUs (AMD EPYC).", "CCSD(T) in a triple-zeta basis, and MP2 in that and a quadruple-zeta one, in PySCF, 2 runs (5 atoms): 114 to 151 s each on 8 vCPUs (AMD EPYC).", "CCSD(T) in a triple-zeta basis, and MP2 in that and a quadruple-zeta one, in PySCF, 2 runs (4 atoms): 7 to 49 s each on 4 vCPUs (AMD EPYC)."]}